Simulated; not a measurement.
{"film": "amorphous In–Ge oxide (In:Ge = 5:1)", "defect": "an oxygen vacancy", "series": "Oxygen vacancies in amorphous In–Ge oxide (In:Ge = 5:1), from site to site", "method": "Plane-wave PAW DFT in our DFT code, at the one k-point (¼, ¼, ¼) and at the film's own fixed lattice. r²SCAN found the structures, with the middle of a smooth cutoff at 330 eV in the searches and then at 540 eV. HSE06, DD-PBE0 and HISS are single points at those structures, at 510 eV. DD-PBE0 has 1/ε∞ = 0.26 of exact exchange, by the film's calculated ε∞, and HISS is a double range-separated hybrid. An even number of electrons was relaxed without spin, and then tested for a lower magnetic state in r²SCAN, but in the hybrids only at saddles with a narrow gap. \"HSE06, relaxed\" is no single point, but has each structure converged again in HSE06. At each charge DFT relaxed starting structures about the site, and for a full shell that stayed there a learned potential proposed more. The lowest form at the site was taken, which needn't be the lowest in the cell. Where hops were searched, it then settled, step by step, into any lower minimum that it reaches with its electrons kept, either over less than 0.2 eV or, if that minimum is no hop away, by a way no higher than its lowest hop. Values are for the settled form unless they say otherwise. A vacancy lies at that O site of the perfect film which is left over when all O are matched to those by the least movement, so it can move while trapped electrons stay on some of the same metals. An ionised one often settles at another site, and its main level then includes that move. Annealing, which wasn't done, would let an ionised one find lower sites and the glass close up further about it, and so raise its levels. Where no other start held two electrons, some moved metals or an O by 1 to 3 Å to make room for them, and how fast such a form arises is unknown. A hop moves an O or H by over 1.5 Å to another site, or changes what an H is bonded to. It keeps any trapped electrons at every minimum and saddle on its way, and in r²SCAN has a barrier back of at least 0.15 eV. Its barrier is r²SCAN's highest saddle over the start, with no zero-point energy or correction for images. Where it has several, those within 0.1 eV of that one were tested too, and some lower ones, as where its prefactor is large. Its rate adds the waiting time over any of them that lengthens the wait by a quarter or more in some method. An untested one may still be the slowest. A rate is along that one way, and counts no time in any minimum but the start. A hop's end may fall further. A single hop may be undone, so these aren't the activation energies of diffusion. Climbing-image nudged elastic bands (NEBs) ran towards the likeliest neighbouring minima. A saddle was sought at each hump, and any that converged was relaxed down both sides, until saddles, or NEBs with no hump, joined the two ends, or a few rounds had run. The lowest hops found are given, with each sort of end in turn. Rates are from harmonic transition-state theory with quantum modes and no thermal expansion, times Skodje and Truhlar's tunnelling factor for a parabolic barrier. A prefactor is one saddle's rate divided by exp(−barrier/kT), so it includes the zero-point energy, which the barrier leaves out. Every method's rate has r²SCAN's prefactor, in which any other mode within 15 cm⁻¹ of zero counts as 15. The modes are the whole cell's, at the lower cutoff. Structures and charges are r²SCAN's. A metal counts as bonded to O and to H within 2.65 and 2.45 Å for In and 2.35 and 2.1 Å for Ge. A bond to O is broken or made if it passes that by 0.15 Å on both sides. Coordinates are in Å from the O, the vacant site, the H or the middle of two H.", "film's_making": "The film is modelled by 6 cubic and periodic cells of 155 atoms, with no surface and no hydrogen of their own. They're fully oxidised (In at +3, Ge at +4), so no cation dopes them, and they have no carriers. A learned potential cooled each from a melt, at 30 K/ps from 1,900 to 700 K, at no pressure. Its cations began mixed at random, and cells so small can't show whether they would separate. 1 more of this film's cells was dropped for beginning to crystallise. r²SCAN relaxed the cells to zero pressure, though a cube keeps a shear stress, mostly of 1 to 2 GPa, and aged them: it put a vacancy (neutral, and +2) or a proton at each O, or a hydride beside each metal atom, relaxed, undid that and relaxed again, and kept forms that were over 0.04 eV lower with no O–O or metal–metal bond. A wider search can still find lower ones. A sputtered or ALD film isn't made so, and its structure may differ.", "known_errors": "A random sample of defects was repeated, across some tens of amorphous oxides of In or Sn with various other cations. At the same structures, 55 r²SCAN barriers differed in VASP by 0.04 eV (root mean square; 5% of their mean). Against the RPA at the same structures, 227 barriers differed by 14% of their mean in r²SCAN, 8% in HSE06, 7% in DD-PBE0 and 18% in HISS (root mean squares). On average r²SCAN's were 7% lower, and HISS's 7% higher. The following tests are of the same methods in amorphous In–Ga–Zn oxides, and not in this film. At 34 sites r²SCAN's search was repeated with twice the effort and another seed. Of their 50 lowest barriers, 37 stayed within 0.05 eV. The rest moved by a median of 24%, and three several-fold, mostly as the defect began in another form. At the full cutoff and with opposite finite differences, 12 hops' r²SCAN prefactors moved by 0.08 of a decade (root mean square; 20%), but the harmonic approximation itself wasn't tested. Converged again in cells eight times as large, in r²SCAN at the lower cutoff, 61 barriers moved by 0.10 eV (root mean square; 12% of their mean), and most where the defect rearranges the film widely. Nine more had saddles whose filled level lay over r²SCAN's conduction edge or within 0.3 eV of it, and at least four of those ionised. Even with their electrons kept at the defect, the nine fell by 25% on average (17% in HSE06 at those structures), and two by over 75%. ", "lab_check": "Nothing that this method gives for defects in this film has been checked against measurements. Against six measured amorphous oxides with Sn or Mg, HSE06's gaps were on average 31% too narrow, and HISS's and DD-PBE0's 12 and 15% off (root mean squares). What follows is of the same method in oxides of In, Ga and Zn alone. We found no measured barrier or rate that is known to be this defect's, so these values are unchecked. Models of films' anneals and transistors' drift that were built on like calculations have missed their tests against measurements.", "cell": {"atoms": "In50 Ge10 O95", "side_Å": 12.62, "film's_density_g/cm³": 6.45}, "site": "cell 1, site 113 (In2Ge), an O that was chosen at random, apart from its cell's others", "charges": [{"charge": "+2", "start": {"vacant_O_site_in_the_perfect_film,_which_isn't_the_chosen_one": {"its_metals_(and_how_many_O_each_has)": "Ge at 1.76 Å (4 O), In at 2.09 Å (6 O), In at 2.10 Å (6 O)", "Bader_charge_e": -1.32, "electron's_potential_energy_over_the_mean_at_O_eV": -0.11}}, "search": "22 relaxations at neighbouring places, 36 NEBs and 40 saddles", "hops": [{"hop": "the vacancy moves", "saddles_on_the_way": 1, "film's_change": {"furthest_move": "O by 1.71 Å", "move_over_0.5_Å": "2 O", "bonds_broken": "2 In–O", "bonds_made": "4 In–O"}, "saddle": {"its_unstable_mode_moves_most": "O", "moving_O's_metals": "Ge at 1.73 Å (4 O), In at 2.37 Å (6 O)", "atoms_within_3.5_Å_of_the_moving_O_xyz": "O 0.00 0.00 0.00; Ge -0.53 -0.35 1.61; In 2.01 -0.95 -0.82; O -1.84 -1.51 1.29; In -1.99 1.92 0.12; O 2.63 0.89 0.40; O 1.09 -0.61 -2.59; O -1.50 1.01 2.26; O 0.78 -0.73 2.69; In -0.98 -2.95 -0.10; O -0.30 3.11 0.42; O -1.07 1.30 -2.68; O -1.96 -1.95 -1.66; In 1.68 2.76 -0.05; O 1.37 2.31 -2.14; In -0.90 -0.74 -3.25; O 2.88 -1.79 0.84", "imaginary_wavenumber_cm⁻¹": 82}, "end": {"metals_about_the_emptied_site": "In2Ge"}, "end_over_the_start_eV": {"r²SCAN": 0.2, "HSE06": 0.26, "DD-PBE0": 0.26, "HISS": 0.33, "HSE06, relaxed": 0.24}, "barrier_eV": {"r²SCAN": 0.38, "HSE06": 0.46, "DD-PBE0": 0.47, "HISS": 0.56, "HSE06, relaxed": 0.44}, "barrier's_range_across_methods": {"eV": 0.18, "percent_of_their_mean": 39}, "zero-point_change_eV": -0.02, "rates": {"100 °C": {"prefactor_THz": 3.7, "log10_of_the_rate_per_second": {"r²SCAN": 7.4, "HSE06": 6.3, "DD-PBE0": 6.2, "HISS": 5.0, "HSE06, relaxed": 6.6}, "range_in_decades": 2.4}, "250 °C": {"prefactor_THz": 3.4, "log10_of_the_rate_per_second": {"r²SCAN": 8.9, "HSE06": 8.1, "DD-PBE0": 8.0, "HISS": 7.1, "HSE06, relaxed": 8.3}, "range_in_decades": 1.7}, "400 °C": {"prefactor_THz": 3.2, "log10_of_the_rate_per_second": {"r²SCAN": 9.7, "HSE06": 9.0, "DD-PBE0": 9.0, "HISS": 8.3, "HSE06, relaxed": 9.2}, "range_in_decades": 1.4}}}, {"hop": "the vacancy moves", "saddles_on_the_way": 1, "film's_change": {"furthest_move": "O by 1.71 Å", "move_over_0.5_Å": "5 O and 1 In", "bonds_broken": "5 In–O", "bonds_made": "6 In–O"}, "saddle": {"its_unstable_mode_moves_most": "O", "moving_O's_metals": "Ge at 1.79 Å (5 O), In at 2.02 Å (5 O)", "atoms_within_3.5_Å_of_the_moving_O_xyz": "O 0.00 0.00 0.00; Ge 0.93 -0.23 -1.52; In -1.47 0.57 1.26; O 1.40 -1.76 1.22; O -0.35 0.60 -2.48; O 2.53 0.18 -0.79; O 0.79 -2.00 -1.64; In -0.34 -2.77 0.14; In 1.93 2.05 0.26; O -2.47 1.42 -0.40; In -2.08 -0.45 -2.03; O -0.39 -0.01 2.97; O 0.61 2.82 -1.05; In 1.71 -0.32 2.73; O -2.13 -2.29 -0.93; O -2.64 -1.18 1.64", "imaginary_wavenumber_cm⁻¹": 179}, "end": {"metals_about_the_emptied_site": "In3Ge"}, "end_over_the_start_eV": {"r²SCAN": 0.26, "HSE06": 0.34, "DD-PBE0": 0.34, "HISS": 0.42, "HSE06, relaxed": 0.3}, "barrier_eV": {"r²SCAN": 0.66, "HSE06": 0.65, "DD-PBE0": 0.65, "HISS": 0.66, "HSE06, relaxed": 0.63}, "barrier's_range_across_methods": {"eV": 0.03, "percent_of_their_mean": 5}, "zero-point_change_eV": -0.01, "rates": {"100 °C": {"prefactor_THz": 5.2, "log10_of_the_rate_per_second": {"r²SCAN": 3.8, "HSE06": 3.9, "DD-PBE0": 3.9, "HISS": 3.8, "HSE06, relaxed": 4.2}, "range_in_decades": 0.4}, "250 °C": {"prefactor_THz": 5.1, "log10_of_the_rate_per_second": {"r²SCAN": 6.3, "HSE06": 6.4, "DD-PBE0": 6.4, "HISS": 6.4, "HSE06, relaxed": 6.6}, "range_in_decades": 0.3}, "400 °C": {"prefactor_THz": 5.1, "log10_of_the_rate_per_second": {"r²SCAN": 7.7, "HSE06": 7.8, "DD-PBE0": 7.8, "HISS": 7.8, "HSE06, relaxed": 8.0}, "range_in_decades": 0.2}}}, {"hop": "the vacancy moves", "saddles_on_the_way": 1, "film's_change": {"furthest_move": "O by 1.75 Å", "move_over_0.5_Å": "2 O and 1 In", "bonds_broken": "5 In–O", "bonds_made": "4 In–O"}, "saddle": {"its_unstable_mode_moves_most": "O", "moving_O's_metals": "In at 1.99 Å (5 O), In at 2.09 Å (5 O)", "atoms_within_3.5_Å_of_the_moving_O_xyz": "O 0.00 0.00 0.00; In -1.55 -0.21 -1.24; In 1.83 -0.98 0.25; O 0.15 2.19 1.64; O -2.46 1.25 0.18; In -0.24 0.39 2.80; Ge -1.26 2.48 0.63; O 2.72 0.84 -0.24; O 1.65 -0.40 2.33; In 1.69 1.41 -1.91; O 1.22 -2.45 -1.13; O -0.82 -1.48 -2.77; O -0.58 -1.89 2.63; In -1.85 -2.59 1.17; O -2.75 -1.95 -0.75", "imaginary_wavenumber_cm⁻¹": 160}, "end": {"metals_about_the_emptied_site": "In4"}, "end_over_the_start_eV": {"r²SCAN": 0.21, "HSE06": 0.09, "DD-PBE0": 0.09, "HISS": 0.01, "HSE06, relaxed": 0.07}, "barrier_eV": {"r²SCAN": 0.76, "HSE06": 0.83, "DD-PBE0": 0.84, "HISS": 0.98, "HSE06, relaxed": 0.82}, "barrier's_range_across_methods": {"eV": 0.22, "percent_of_their_mean": 26}, "zero-point_change_eV": -0.04, "rates": {"100 °C": {"prefactor_THz": 36.0, "log10_of_the_rate_per_second": {"r²SCAN": 3.3, "HSE06": 2.3, "DD-PBE0": 2.2, "HISS": 0.3, "HSE06, relaxed": 2.5}, "range_in_decades": 3.0}, "250 °C": {"prefactor_THz": 31.0, "log10_of_the_rate_per_second": {"r²SCAN": 6.2, "HSE06": 5.5, "DD-PBE0": 5.4, "HISS": 4.1, "HSE06, relaxed": 5.6}, "range_in_decades": 2.1}, "400 °C": {"prefactor_THz": 30.0, "log10_of_the_rate_per_second": {"r²SCAN": 7.8, "HSE06": 7.3, "DD-PBE0": 7.2, "HISS": 6.1, "HSE06, relaxed": 7.3}, "range_in_decades": 1.7}}}]}, {"charge": "0", "start": {"vacant_O_site_in_the_perfect_film": {"its_metals_(and_how_many_O_each_has)": "Ge at 1.72 Å (4 O), In at 2.08 Å (5 O), In at 2.22 Å (5 O)", "Bader_charge_e": -1.29, "electron's_potential_energy_over_the_mean_at_O_eV": -0.36}, "trapped_electrons": {"of_the_highest_filled_level": "Ge with 3 O has 22% (and gains 0.95 e), In with 4 O has 8% (and gains 0.25 e)", "closest_of_those_metals": "Ge–In at 2.71 Å, against 3.35 in the perfect film"}}, "search": "15 relaxations at neighbouring places, 10 NEBs and 12 saddles", "ionising": "It can give electrons to the conduction band. In r²SCAN the lowest such way found has its top 1.03 eV over the start. That is only an upper bound, and has no rate, since the band lies well over its true edge at this k-point.", "hops": "None with a converged saddle and its electrons trapped all the way was found within about 3.5 eV, which doesn't show that there is none.", "notes": ["The search went on past any minimum in which its electrons stayed on the same two metals, or in the same lone pair of a Sn, Sb or Ge, and counted that as its own site."]}], "note_on_the_runs": "A run of rough relaxations has up to four, with the time of all and the steps of the longest.", "run_times": ["rough r²SCAN relaxations of a search, in our DFT code, 11 runs (154 atoms): 259 to 1,166 s each on 4 vCPUs (AMD EPYC, Intel Xeon).", "rough r²SCAN bands, with their saddles and descents, in our DFT code, 46 runs (154 atoms): 261 to 4,442 s each on 4 vCPUs (AMD EPYC, Intel Xeon).", "r²SCAN saddle search and single point, in our DFT code, 4 runs (154 atoms): 218 to 1,994 s each on 8 vCPUs (AMD EPYC, Intel Xeon).", "single points in HSE06, DD-PBE0, HISS, with the search for lower states, in our DFT code, 6 runs (154 atoms): 38 to 45 s each on one H100.", "HSE06 saddle search and single point, in our DFT code, 3 runs (154 atoms): 30 to 37 s each on one H100.", "r²SCAN relaxation and single point, in our DFT code, 3 runs (154 atoms): 136 to 392 s each on 8 vCPUs (AMD EPYC, Intel Xeon).", "HSE06 relaxation and single point, in our DFT code, 3 runs (154 atoms): 21 to 24 s each on one H100.", "the whole cell's rough r²SCAN force constants, by finite differences, in our DFT code, 4 runs (154 atoms): 139 to 168 s each on one H100."]}